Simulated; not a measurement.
{"material": "P2₁/m V₂O₅(001) on Fm-3m ZrO₂(111)", "family": "junctions of semiconductors and insulators", "design": {"substrate": "ZrO2 Fm-3m", "film": "V2O5", "fit": 1}, "method": "One abrupt interface between two stoichiometric slabs in vacuum, at 0 K, with the film strained to the substrate. Indices are on the axes of each space group's standard setting. Each crystal was relaxed beforehand in r²SCAN+rVV10 in VASP. The learned potential PET-MAD ranked its faces and endings, and with D3 chose the arrangement, and but for magnetic metals and some other magnets set the film's thinning and inner displacements and each slab's far face, which DFT holds as they are. r²SCAN+rVV10 in our DFT code (PAW, 480 eV, dipole correction) relaxed up to 6 Å on each side of the interface, and the same atoms of each slab alone, for up to three pairs of endings. The values are those of the pair with the highest work of separation less the cost of its two cuts, which is the potential's less what the bare slabs gain in DFT. Band edges are those of the unstrained bulk crystals in HSE06, plus any spin–orbit shift from r²SCAN in VASP, lined up by the atoms' potentials in each slab's middle, and followed to the interface along any field there.", "check_against_measurements": {"summary": "The valence offsets were compared with published measurements on 103 pairs, whatever face was measured, and the conduction offsets on 40, many of them derived from measured gaps. They were 0.91 and 0.93 eV off (root mean square). Half of the valence offsets were within 0.38 eV, but 19 missed by over 1 eV, and the worst by 3.9 eV. Sorted afterwards, those with a face that is said to be made neutral by a partly filled plane, or with a warning of a field, did no better than predicting no change, and those with a gap of over 6 eV were about 1.2 eV off. The work and the dipole are unchecked. About a fifth of the library was added after this comparison: most of its magnets, ordered alloys and semimetals, every crystal of over 24 atoms, and those with Pr, Nd or a noble gas.", "properties": {"valence offset": {"bar": "missed, with a mean error in a change of 0.92 eV, against a bar of 0.35 and 1.76 for predicting no change", "least_change_taken_as_resolved": "0.95 eV"}, "conduction offset": {"bar": "missed, with a mean error in a change of 0.70 eV, against a bar of 0.35 and 1.42 for predicting no change", "least_change_taken_as_resolved": "0.95 eV"}}}, "known_limit": "Our DFT code often warns that a k-mesh, which is shifted off Γ, lacks the crystal's symmetry. For 107 bulk crystals with that warning, the HSE06 gaps were within 0.1 eV of VASP's. Its effect on the slabs is untested.", "warnings": ["Nothing tests how far the two crystals would react in time, or whether this interface could be grown. Other faces, endings or oxygen contents can give very different values."], "caution": "Some of these results are doubtful; see the notes after them.", "substrate": {"formula": "ZrO2", "space_group": "Fm-3m", "lattice_lengths_A": [5.081, 5.081, 5.081], "face": "(111)", "cells_in_the_ending": 1, "outer_planes_before_relaxing": "O, Zr at 0.7 Å, O at 1.5 Å, O at 2.9 Å", "on_the_relaxed_bare_face": "each element's outermost atom lies at a depth of 0.0 Å for O and 0.8 Å for Zr", "hse06_gap_eV": 5.0, "r2scan_rvv10_gap_without_spin_orbit_coupling_eV": 3.89, "spin_orbit_coupling_included": true, "bare_ionisation_energy_eV": 7.88, "bare_electron_affinity_eV": 2.88}, "film": {"formula": "V2O5", "space_group": "P2_1/m", "lattice_lengths_A": [6.248, 3.549, 6.996], "face": "(001)", "cells_in_the_ending": 1, "outer_planes_before_relaxing": "O, VO at 1.5 Å, O₂ at 2.2 Å, V at 2.8 Å", "on_the_relaxed_bare_face": "each element's outermost atom lies at a depth of 0.0 Å for O and 1.5 Å for V", "note": "The lattice lengths are the unstrained crystal's, and the bare levels the strained film's.", "hse06_gap_eV": 2.83, "r2scan_rvv10_gap_without_spin_orbit_coupling_eV": 1.75, "spin_orbit_coupling_included": false, "bare_ionisation_energy_eV": 9.78, "bare_electron_affinity_eV": 6.95}, "fit": "1 cell of V₂O₅(001) on 2 of ZrO₂(111), with [010] along [10-1], in 22.4 Å² and 84 atoms; the film is strained by +1.2% and −0.4% in the plane and +0.5% along its normal", "values": {"valence_offset_eV": -1.76, "conduction_offset_eV": -3.93, "work_of_separation_J_per_m2": 0.46, "shortest_distance_across_A": 2.34, "interface_dipole_eV": 0.14, "alignment": "staggered (type II), with the lower conduction edge in V₂O₅ and the higher valence edge in ZrO₂"}, "standard_errors": {"valence_offset_eV": 0.2, "conduction_offset_eV": 0.2, "interface_dipole_eV": 0.2}, "definitions": {"valence_offset_eV": "The film's valence edge less the substrate's.", "conduction_offset_eV": "The film's conduction edge less the substrate's.", "work_of_separation_J_per_m2": "The energy to part the interface into two relaxed slabs, with the film still strained.", "shortest_distance_across_A": "The shortest distance between an atom of the substrate and one of the film.", "interface_dipole_eV": "How far joining raises the film's levels against the substrate's, from where a common vacuum level puts them.", "standard_errors": "Rough allowances for tied endings, a field in a slab, charge in r²SCAN's bands or a semimetal's gap on the k-mesh. They aren't statistical, and leave out the method's own error."}, "search": ["the learned potential PET-MAD, with D3's dispersion, relaxed 32 placings, and has a work of separation of 0.70 J/m² for this one", "ZrO₂ ends, before relaxing and in one cell of its face, in O, Zr at 0.7 Å, O at 1.5 Å, O at 2.9 Å", "V₂O₅ ends, before relaxing and in one cell of its face, in O, VO at 1.5 Å, O₂ at 2.2 Å, V at 2.8 Å"], "other_endings": [], "bonding": "shortest distance across 2.34 Å (O–Zr, the film's atom first); contacts within 1.17 times their covalent radii and 0.7 Å of both atoms' shortest: O–Zr 4.5 per nm² at 2.34 Å", "structure": {"cell_A": [[3.593, 0.0, 0.0], [0.0, 6.223, 0.0], [0.0, 0.0, 56.0]], "symbols": "O Zr O O Zr O O Zr O O Zr O O Zr O O Zr O O Zr O O Zr O O Zr O O Zr O O Zr O O Zr O O Zr O O Zr O O O V O O V O O V O O V O O O O V O O V O O V O O V O O O O V O O V O O V O O V O O", "substrate_atoms": 42, "positions_from_the_learned_potential_A": [[0.0, 2.07, 7.18], [3.59, 6.21, 7.97], [1.8, 1.04, 8.71], [0.0, 6.22, 10.12], [1.79, 1.03, 10.86], [0.0, 2.07, 11.59], [1.8, 1.04, 13.06], [0.0, 2.07, 13.8], [3.59, 0.0, 14.53], [0.0, 2.07, 16.0], [0.0, 0.0, 16.73], [1.8, 1.04, 17.46], [0.0, 0.0, 18.93], [1.8, 1.04, 19.66], [0.0, 2.07, 20.4], [1.8, 0.97, 21.81], [3.59, 2.1, 22.64], [3.59, 0.13, 23.42], [3.59, 2.3, 24.87], [3.59, 0.01, 25.53], [1.8, 0.93, 26.17], [1.8, 5.19, 7.18], [1.79, 3.1, 7.97], [0.0, 4.15, 8.71], [1.8, 3.11, 10.12], [3.59, 4.15, 10.86], [1.8, 5.18, 11.59], [3.59, 4.15, 13.06], [1.8, 5.19, 13.8], [1.8, 3.11, 14.53], [1.8, 5.19, 16.0], [1.8, 3.11, 16.73], [3.59, 4.15, 17.46], [1.8, 3.11, 18.93], [0.0, 4.15, 19.66], [1.8, 5.19, 20.4], [3.59, 4.24, 21.9], [1.79, 5.21, 22.6], [1.8, 3.01, 23.24], [1.79, 5.06, 24.66], [1.8, 3.19, 25.59], [3.59, 4.38, 26.36], [0.03, 0.73, 48.82], [3.59, 4.72, 47.44], [0.02, 0.33, 47.32], [1.8, 0.36, 46.72], [3.59, 2.22, 46.57], [3.59, 3.74, 46.01], [1.79, 4.04, 45.58], [0.0, 5.91, 45.09], [1.79, 6.22, 44.68], [1.79, 1.52, 44.11], [3.59, 3.37, 43.94], [1.8, 3.41, 43.35], [1.8, 5.23, 43.26], [0.0, 0.71, 41.84], [1.8, 3.09, 41.82], [0.0, 4.79, 40.4], [0.01, 0.39, 40.3], [1.8, 0.44, 39.69], [0.0, 2.32, 39.61], [0.01, 3.79, 38.97], [1.8, 4.07, 38.53], [0.0, 5.99, 38.09], [1.8, 0.04, 37.66], [1.8, 1.52, 37.02], [0.0, 3.4, 36.94], [1.8, 3.45, 36.33], [1.8, 5.27, 36.23], [0.0, 0.74, 34.81], [1.8, 3.13, 34.79], [0.0, 4.79, 33.38], [0.0, 0.41, 33.29], [1.8, 0.42, 32.69], [0.0, 2.27, 32.53], [0.0, 3.8, 31.98], [1.8, 4.1, 31.51], [0.0, 5.99, 31.04], [1.8, 0.09, 30.67], [1.8, 1.6, 30.11], [0.0, 3.46, 29.93], [1.79, 3.55, 29.38], [1.8, 5.32, 29.19], [1.79, 3.05, 27.86]], "relaxed_positions_A": [[0.0, 2.07, 7.18], [3.59, 6.21, 7.97], [1.8, 1.04, 8.71], [0.0, 6.22, 10.12], [1.79, 1.03, 10.86], [0.0, 2.07, 11.59], [1.8, 1.04, 13.06], [0.0, 2.07, 13.8], [3.59, 0.0, 14.53], [0.0, 2.07, 16.0], [0.0, 0.0, 16.73], [1.8, 1.04, 17.46], [0.0, 0.0, 18.93], [1.8, 1.04, 19.66], [0.0, 2.07, 20.4], [1.8, 0.98, 21.83], [3.59, 2.09, 22.62], [3.59, 0.11, 23.42], [3.59, 2.26, 24.87], [3.59, 0.01, 25.53], [1.8, 0.92, 26.2], [1.8, 5.19, 7.18], [1.79, 3.1, 7.97], [0.0, 4.15, 8.71], [1.8, 3.11, 10.12], [3.59, 4.15, 10.86], [1.8, 5.18, 11.59], [3.59, 4.15, 13.06], [1.8, 5.19, 13.8], [1.8, 3.11, 14.53], [1.8, 5.19, 16.0], [1.8, 3.11, 16.73], [3.59, 4.15, 17.46], [1.8, 3.11, 18.93], [0.0, 4.15, 19.66], [1.8, 5.19, 20.4], [3.59, 4.22, 21.91], [1.8, 5.21, 22.59], [1.8, 3.02, 23.28], [1.8, 5.07, 24.68], [1.8, 3.17, 25.53], [3.59, 4.36, 26.37], [0.02, 0.77, 48.84], [3.59, 4.75, 47.46], [0.02, 0.36, 47.34], [1.8, 0.39, 46.74], [3.58, 2.25, 46.58], [3.58, 3.78, 46.02], [1.79, 4.08, 45.6], [-0.0, 5.95, 45.11], [1.79, 6.26, 44.69], [1.79, 1.55, 44.13], [3.59, 3.41, 43.96], [1.8, 3.44, 43.37], [1.8, 5.26, 43.27], [0.0, 0.74, 41.85], [1.8, 3.13, 41.84], [0.0, 4.82, 40.41], [0.0, 0.42, 40.31], [1.8, 0.47, 39.71], [0.0, 2.35, 39.63], [0.0, 3.83, 38.98], [1.8, 4.11, 38.55], [0.0, 6.03, 38.1], [1.79, 0.08, 37.67], [1.8, 1.56, 37.03], [-0.0, 3.43, 36.95], [1.8, 3.48, 36.35], [1.8, 5.3, 36.24], [0.0, 0.78, 34.82], [1.8, 3.16, 34.8], [0.0, 4.8, 33.41], [0.0, 0.43, 33.3], [1.8, 0.42, 32.72], [0.0, 2.29, 32.55], [0.0, 3.82, 32.0], [1.8, 4.12, 31.54], [0.0, 5.96, 31.09], [1.8, 0.05, 30.66], [1.8, 1.58, 30.11], [0.0, 3.45, 29.95], [1.8, 3.48, 29.39], [1.8, 5.3, 29.21], [1.8, 3.05, 27.87]], "largest_force_eV_per_A": 0.021}, "notes_on_the_results": {"warnings": ["In r²SCAN's narrower gaps the two crystals' bands overlap, so charge that passes between them may make the offsets too small."]}, "run_times": ["structure search with the learned potential PET-MAD and D3 (84 atoms): 223 s on 16 vCPUs (AMD EPYC).", "r²SCAN+rVV10 potentials and edges of a bulk crystal in our DFT code, 2 runs (3 to 14 atoms): 3 to 6 s each on 16 vCPUs (AMD EPYC).", "HSE06 band edges of a bulk crystal in our DFT code, 2 runs (3 to 14 atoms): 7 to 11 s each on 16 vCPUs (AMD EPYC, Intel Xeon).", "r²SCAN+rVV10 relaxation of a slab in our DFT code, 3 runs (42 to 84 atoms): 31 to 253 s each on 16 vCPUs (AMD EPYC).", "r²SCAN+rVV10 single point of a slab in our DFT code, 3 runs (42 to 84 atoms): 21 to 56 s each on 16 vCPUs (AMD EPYC, Intel Xeon)."]}